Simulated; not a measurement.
{"title": "Ordered monolayers of R–SO₃H (R = octadecyl) on bare anatase TiO₂(101)", "method": "Plane-wave PAW DFT in VASP 6.6.1, at 0 K with no vibrations. rev-vdW-DF2 relaxed the structures, and r²SCAN+rVV10, optB88-vdW and BEEF-vdW are single points on those. The three vdW-DFs use VASP's recommended PAW datasets at 500 eV, and r²SCAN+rVV10 harder ones at 600 eV. The single points have real-space projectors, a dipole correction and on a metal a finer mesh of k-points than the relaxations. Smearing is Gaussian, of 0.15 eV on a metal and otherwise 0.03, and energies are extrapolated to none. At each density, rigid molecules with extended chains were packed from random starts, the learned potential PET-MAD-S with D3 relaxed and varied the best of those, and DFT relaxed the lowest few. The free molecule is the lowest of up to four conformers, with its chain extended. A second search on the potential began from the lowest arrangements of the heads and their protons that it had found with ethyl tails.", "known_errors": "This kind of calculation missed our marks against measured monolayers, each of which was compared at its measured density, or else at the one with the lowest energy per molecule. For 33 layers the change of work function was off by 0.5 to 0.6 eV (69 to 87%, by the functional), mostly too negative, which is about as poor as guessing one value. Only 8 of those were measured from a clean face, and there rev-vdW-DF2 was off by 0.4 eV (56%). The tilts of 22 were off by 23° (109%), mostly too large. The thicknesses of 13 were off by 18%, and the densities of 18 by 19%, both mostly too small. The energies are unchecked. A second, harder search of 55 random layers found a packing over 0.1 eV lower for 3 of them, by up to 0.3 eV (16%). It moved their changes of work function, which depend strongly on the packing, by about 0.14 eV (12%) on average, and by up to 1.6 eV. Finer k-points moved 16 layers' energies by at most 0.02 eV (0.3% on average). The layer is a perfect crystal with at most three molecules in its cell, on a flat face. So small a cell can space the heads unevenly, which overstates a layer's crowding. A real layer has disordered chains, domains and pinholes, and may rebuild the face, as thiolates do on Cu, Ag and Au by binding adatoms. The search started from the stated form of the head, with acidic protons free to move, so another form may be lower. No barrier to forming the layer, or to its falling apart, was calculated. The energies leave out the entropy that a gas loses on binding, and any solvent, so they don't by themselves say which density forms. ", "face": {"name": "bare anatase TiO₂(101)", "made": "The slab was cut from the bulk crystal, with 4 corrugated layers, of which the lowest is held. Its back is bare and relaxed. It keeps the lattice constants of r²SCAN+rVV10, and was relaxed again in each layer's own cell."}, "molecule": {"formula": "C₁₈H₃₈O₃S", "smiles": "OS(=O)(=O)CCCCCCCCCCCCCCCCCC", "R": "octadecyl"}, "equation": "R–SO₃H → RSO₃* + H*", "notation": "* marks what is on the face, and a negative energy is downhill from the clean face and the gas. The H* is on one of the face's anions. A tilt is from the face's normal, and the thickness runs from the clean face's highest atom to each molecule's highest, both other than H, and is averaged over the cell's molecules. The change of work function is that of the vacuum level over the face, against that under the slab. It leaves out band bending.", "layers": [{"molecules_per_nm²": 5.17, "area_per_molecule_Å²": 19.3, "molecules_in_the_cell": 2, "k_points": "3×3", "energy_of_the_equation_per_molecule_eV": {"rev-vdW-DF2": -2.9, "r²SCAN+rVV10": -3.11, "optB88-vdW": -3.69, "BEEF-vdW": -2.08}, "energy_per_area_in_rev-vdW-DF2_eV_per_nm²": -15.0, "change_of_work_function_eV": {"rev-vdW-DF2": -0.88, "r²SCAN+rVV10": -0.79, "optB88-vdW": -0.88, "BEEF-vdW": -0.79}, "tilt_of_each_tail_degrees": [26, 26], "thickness_Å": 23.4, "gauche_bonds_within_the_cell's_tails": 0, "each_molecule's_bonds_to_the_face_Å": ["O–Ti 1.92", "O–Ti 2.04"], "packings_relaxed_with_the_potential": 476, "DFT's_other_packings_above_it_eV_per_molecule": [0.24, 0.26]}, {"molecules_per_nm²": 3.45, "area_per_molecule_Å²": 29.0, "molecules_in_the_cell": 2, "k_points": "2×3", "energy_of_the_equation_per_molecule_eV": {"rev-vdW-DF2": -3.17, "r²SCAN+rVV10": -3.38, "optB88-vdW": -3.95, "BEEF-vdW": -2.51}, "energy_per_area_in_rev-vdW-DF2_eV_per_nm²": -10.9, "change_of_work_function_eV": {"rev-vdW-DF2": -0.4, "r²SCAN+rVV10": -0.33, "optB88-vdW": -0.39, "BEEF-vdW": -0.3}, "tilt_of_each_tail_degrees": [53, 53], "thickness_Å": 16.6, "gauche_bonds_within_the_cell's_tails": 0, "each_molecule's_bonds_to_the_face_Å": ["O–Ti 1.96", "O–Ti 2.11, O–Ti 2.12"], "packings_relaxed_with_the_potential": 476, "DFT's_other_packings_above_it_eV_per_molecule": [0.09, 0.13]}, {"molecules_per_nm²": 2.58, "area_per_molecule_Å²": 38.7, "molecules_in_the_cell": 1, "k_points": "3×3", "energy_of_the_equation_per_molecule_eV": {"rev-vdW-DF2": -3.28, "r²SCAN+rVV10": -3.58, "optB88-vdW": -4.07, "BEEF-vdW": -2.61}, "energy_per_area_in_rev-vdW-DF2_eV_per_nm²": -8.5, "change_of_work_function_eV": {"rev-vdW-DF2": -0.14, "r²SCAN+rVV10": -0.1, "optB88-vdW": -0.13, "BEEF-vdW": -0.07}, "tilt_of_each_tail_degrees": [63], "thickness_Å": 12.7, "gauche_bonds_within_the_cell's_tails": 0, "each_molecule's_bonds_to_the_face_Å": ["O–Ti 2.09, O–Ti 2.09"], "packings_relaxed_with_the_potential": 240, "DFT's_other_packings_above_it_eV_per_molecule": [0.06, 0.08]}], "between_the_densities": {"molecules_per_nm²_with_the_lowest_energy_per_molecule": {"rev-vdW-DF2": 2.58, "r²SCAN+rVV10": 2.58, "optB88-vdW": 2.58, "BEEF-vdW": 2.58}, "one_density_is_within_0.05_eV_of_the_lowest_in_every_method": true, "energy_of_each_added_molecule_eV": {"from 2.58 to 3.45 per nm²": {"rev-vdW-DF2": -2.9, "r²SCAN+rVV10": -2.8, "optB88-vdW": -3.6, "BEEF-vdW": -2.2}, "from 3.45 to 5.17 per nm²": {"rev-vdW-DF2": -2.4, "r²SCAN+rVV10": -2.6, "optB88-vdW": -3.2, "BEEF-vdW": -1.2}}, "note": "An added molecule's energy is a small difference between two layers, which magnifies their errors several times."}, "structure_of_one_layer": {"molecules_per_nm²": 5.17, "cell_Å": [[1.888, 5.124, 0.0], [-7.55, 0.0, 0.0], [0.0, 0.0, 60.0]], "atoms_Å": ["O -3.78 1.53 1.00 held", "Ti -3.78 3.12 1.88 held", "O -5.66 3.63 1.66 held", "O -3.78 5.08 2.40 held", "Ti -3.78 0.34 2.41 held", "O -3.78 2.17 3.38 held", "O -5.67 5.03 4.49", "Ti -0.00 1.64 5.32", "O -5.67 2.07 5.40", "O -0.00 3.57 5.99", "Ti -5.67 3.92 6.10", "O 0.01 0.64 6.89", "O -5.66 3.56 8.06", "Ti 0.00 0.24 8.81", "O -5.66 0.64 8.96", "O 0.00 2.12 9.55", "Ti -5.67 2.48 9.74", "O -5.69 4.35 10.43", "O -5.67 2.18 11.65", "Ti -5.65 4.03 12.33", "O 0.01 4.43 12.50", "O -0.00 0.73 13.21", "Ti -5.66 1.10 13.37", "O -5.64 2.94 13.97", "O -0.00 1.53 1.00 held", "Ti -0.00 3.12 1.88 held", "O -1.89 3.63 1.66 held", "O -0.00 5.08 2.40 held", "Ti -0.00 0.34 2.41 held", "O -0.00 2.17 3.38 held", "O -1.89 5.04 4.48", "Ti -3.78 1.66 5.32", "O -1.89 2.07 5.40", "O -3.78 3.56 5.99", "Ti -1.89 3.93 6.08", "O -3.78 0.64 6.89", "O -1.89 3.57 8.05", "Ti -3.78 0.27 8.80", "O -1.89 0.66 8.92", "O -3.78 2.12 9.56", "Ti -1.88 2.50 9.66", "O -1.86 4.35 10.41", "O -1.88 2.18 11.62", "Ti -1.88 4.08 12.31", "O -3.78 4.44 12.44", "O -3.76 0.76 13.09", "Ti -1.88 1.18 13.25", "O -1.90 3.00 13.93", "O 1.99 0.50 15.19", "S 1.98 1.02 16.66", "O 3.17 1.82 16.88", "O 0.71 1.66 16.93", "C 2.08 -0.46 17.65", "C 2.01 -0.10 19.14", "C 2.08 -1.37 20.00", "C 2.00 -1.08 21.50", "C 2.07 -2.35 22.35", "C 1.98 -2.10 23.85", "C 2.06 -3.39 24.67", "C 1.96 -3.19 26.18", "C 2.03 -4.51 26.96", "C 1.93 -4.34 28.47", "C 2.01 -5.66 29.23", "C 1.90 -5.50 30.75", "C 1.98 -6.83 31.50", "C 1.88 -6.68 33.02", "C 1.95 -8.01 33.77", "C 1.86 -7.86 35.29", "C 1.92 -9.19 36.04", "C 1.87 -9.03 37.56", "H 3.02 -0.96 17.38", "H 1.25 -1.10 17.34", "H 1.08 0.44 19.35", "H 2.84 0.58 19.41", "H 3.02 -1.91 19.77", "H 1.26 -2.05 19.70", "H 2.82 -0.40 21.79", "H 1.06 -0.54 21.72", "H 1.25 -3.04 22.04", "H 3.01 -2.89 22.12", "H 2.80 -1.42 24.16", "H 1.04 -1.57 24.09", "H 3.01 -3.92 24.43", "H 1.25 -4.08 24.34", "H 1.01 -2.67 26.42", "H 2.77 -2.52 26.52", "H 2.99 -5.02 26.71", "H 1.23 -5.18 26.61", "H 2.73 -3.66 28.82", "H 0.98 -3.83 28.72", "H 2.96 -6.17 28.98", "H 1.20 -6.34 28.87", "H 2.70 -4.83 31.10", "H 0.95 -5.00 31.00", "H 2.94 -7.34 31.25", "H 1.18 -7.51 31.14", "H 2.68 -6.01 33.37", "H 0.93 -6.17 33.27", "H 2.90 -8.52 33.51", "H 1.14 -8.67 33.42", "H 0.93 -7.33 35.55", "H 2.69 -7.20 35.64", "H 1.09 -9.83 35.70", "H 2.85 -9.73 35.75", "H 0.95 -8.52 37.87", "H 2.72 -8.44 37.92", "H 1.90 -10.01 38.06", "O -0.11 5.93 15.25", "S 0.09 4.80 16.22", "O -1.02 3.84 16.12", "O 1.42 4.22 16.05", "C 0.04 5.45 17.88", "C 0.17 4.27 18.86", "C 0.11 4.67 20.33", "C 0.19 3.42 21.21", "C 0.11 3.67 22.72", "C 0.18 2.36 23.53", "C 0.08 2.55 25.04", "C 0.16 1.23 25.81", "C 0.05 1.39 27.33", "C 0.14 0.07 28.09", "C 0.03 0.22 29.61", "C 0.11 -1.11 30.35", "C 0.01 -0.97 31.87", "C 0.08 -2.30 32.62", "C -0.01 -2.14 34.14", "C 0.05 -3.47 34.90", "C -0.03 -3.30 36.42", "C -0.00 -4.62 37.18", "H -0.92 5.98 17.96", "H 0.87 6.16 17.94", "H 1.12 3.74 18.66", "H -0.62 3.54 18.65", "H -0.83 5.21 20.54", "H 0.93 5.36 20.58", "H -0.62 2.73 20.92", "H 1.13 2.88 20.98", "H 0.93 4.34 23.04", "H -0.83 4.20 22.96", "H -0.64 1.69 23.19", "H 1.12 1.83 23.28", "H -0.86 3.07 25.29", "H 0.90 3.22 25.38", "H 1.11 0.72 25.57", "H -0.64 0.56 25.46", "H -0.90 1.90 27.58", "H 0.86 2.07 27.68", "H -0.67 -0.61 27.73", "H 1.09 -0.44 27.84", "H -0.93 0.72 29.86", "H 0.83 0.89 29.97", "H -0.69 -1.78 30.00", "H 1.06 -1.62 30.10", "H -0.94 -0.45 32.13", "H 0.82 -0.30 32.23", "H -0.73 -2.96 32.27", "H 1.03 -2.81 32.36", "H -0.95 -1.62 34.39", "H 0.80 -1.48 34.49", "H 0.98 -4.00 34.64", "H -0.78 -4.12 34.56", "H 0.81 -2.66 36.75", "H -0.95 -2.74 36.67", "H 0.92 -5.18 36.96", "H -0.85 -5.26 36.89", "H -0.05 -4.47 38.27", "H -1.58 3.31 14.86", "H -5.80 3.40 14.88"]}, "run_times": ["rev-vdW-DF2 relaxation of a molecule in VASP, with the learned potential PET-MAD-S choosing the steps, 3 runs (60 atoms): 833 to 1,070 s each on 32 vCPUs (AMD EPYC).", "single points of a molecule in VASP, in rev-vdW-DF2, optB88-vdW, BEEF-vdW (60 atoms): 626 s on 32 vCPUs (AMD EPYC).", "single points of a molecule in VASP, in r²SCAN+rVV10 (60 atoms): 760 s on 32 vCPUs (AMD EPYC).", "search over packings with the learned potential PET-MAD-S and D3, 12 runs (72 to 192 atoms): 642 to 2,913 s each on 32 vCPUs (AMD EPYC, Intel Xeon).", "rev-vdW-DF2 relaxation in VASP, with the learned potential PET-MAD-S choosing the steps, 12 runs (72 to 192 atoms): 1,038 to 5,036 s each on 32 vCPUs (AMD EPYC, Intel Xeon).", "rev-vdW-DF2 relaxation in VASP, with the learned potential PET-MAD-S choosing the steps, 3 runs (48 atoms): 1,076 to 1,636 s each on 16 vCPUs (AMD EPYC).", "single points in VASP, in rev-vdW-DF2, optB88-vdW, BEEF-vdW, 4 runs (72 to 192 atoms): 1,054 to 1,495 s each on 32 vCPUs (AMD EPYC).", "single points in VASP, in r²SCAN+rVV10, 5 runs (48 to 192 atoms): 1,121 to 3,760 s each on 32 vCPUs (AMD EPYC, Intel Xeon).", "single points in VASP, in rev-vdW-DF2, with spin, 3 runs (108 to 192 atoms): 804 to 1,603 s each on 32 vCPUs (Intel Xeon).", "single points in VASP, in rev-vdW-DF2, optB88-vdW, BEEF-vdW (48 atoms): 1,256 s on 16 vCPUs (AMD EPYC).", "search over packings with the learned potential PET-MAD-S and D3, 6 runs (60 to 108 atoms): 236 to 627 s each on 16 vCPUs (AMD EPYC, Intel Xeon)."]}